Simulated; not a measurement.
{"reaction": "RhH(CO)3 + SiH2Cl2 → RhH2(SiHCl2)(CO)3", "what": "Oxidative addition in the gas: the metal inserts into the Si–H bond of SiH2Cl2.", "about": "One reaction of two uncharged molecules in the gas. The first is a precursor for atomic layer or chemical vapour deposition, a fragment of one or the product of its earlier exchanges, and the other a co-reactant, etchant, by-product or radical that it may meet. Such reactions run where doses overlap, and are only analogues of those on a surface. The reaction was listed by rule, so the same pair may react faster in another way, and its molecules may never have been made. Each is taken as a monomer, though some, such as BH3 and many of Al's, dimerise. Formulas show which atoms are joined, and no multiple bonds.", "method": {"program": "PySCF 2.15.1, in Gaussian basis sets with density fitting. Elements beyond Kr have scalar-relativistic core potentials, and lighter ones no relativity.", "search": "The learned potential OrbMol-v2 searched each molecule's shapes, conformers and spins. It sought the path from random guesses with the bonds half made, and by drawing the free molecules together, and followed each saddle down on both sides. Isomers of one complex are taken to interconvert freely.", "structures": "The lowest few forms of each molecule and the lowest path's saddles were relaxed in ωB97X-D3(BJ), in def2-TZVP with def2-SVP on C and H. So were that path's intermediates, and the reactants' complex and the deepest one where the potential binds them by over 34 kJ/mol, in one whole spin. That functional also gave the harmonic vibrations (by finite differences), the dipoles, the Mayer bond orders and the Hirshfeld charges, whose free atoms are spherical, spin-restricted Hartree–Fock ones.", "energies": "Single points on those structures in def2-TZVPD, with no counterpoise correction. ωB97M-V is the main method, and each molecule has the spin that is lowest in it. Open shells are unrestricted, and so is a singlet saddle, pair's complex or molecule with a partly filled d shell, where ωB97X-D3(BJ) finds that lower. Those states were tested for stability only in that functional, from which the others start. The d⁰ molecules of Cr, Ru and Os were tested too, unless a doubt says otherwise, but are taken as open shells only where all four functionals prefer that by 8 kJ/mol or more, since exact exchange favours it. Other singlet molecules are restricted and untested. r²SCAN has no exact exchange, and usually puts barriers too low. Spin–orbit coupling is left out, but for the levels of free O, OH and halogen atoms, which are from separate first-order PBE0 runs in our DFT code.", "CCSD(T)": "On restricted Hartree–Fock orbitals with a frozen core, in def2-TZVPP, plus MP2's change on going to def2-QZVPP. It isn't extrapolated to a complete basis. Transition metals' outer s and p shells, and the d shells of Ga to Br and In to I, are correlated in these valence bases with no counterpoise correction, which overbinds their saddles and complexes (by up to 26 kJ/mol, or 39%, in a few tests in MP2).", "thermal_terms": "Ideal gases at 1 bar, of rigid rotors with unscaled harmonic vibrations, each in one conformer. The entropy of modes under about 100 cm⁻¹ is damped by Grimme's formula. All the methods share these terms.", "rates": "Transition-state theory from the free reactants over each saddle, with Eckart's tunnelling. That is in series with their meeting, as hard spheres 5 Å across, and with the products' parting, by detailed balance with such a meeting (or for a single product, with its falling apart at kT/h). They're forward rates, in the limit of high pressure, with any complex in a steady state. An error of 10 kJ/mol changes one eightfold at 300 °C. The shared entropies' error can be tenfold too, and isn't in the spread."}, "known_errors": ["Against measurements on small molecules, ωB97M-V missed three of our five marks. Its reaction enthalpies are off by 7 kJ/mol on average (8%) in 27 cases with no transition metal, which passed, and by 20 (24%) in 14 with one, which missed. Its 16 rates of abstraction are off threefold on average, which passed. Its 12 other rates are off twentyfold, and their changes between like cases by 106%, which missed. The worst are its only two of transition metals: Ti(NMe2)4 with NH3 is ten million times too slow, for no known reason, and Fe(CO)4 with H2, which changes spin, 20,000 times too fast. Its 20 activation energies are off by 7 kJ/mol (42%), which missed. In that order CCSD(T), which lacks that Ti case, is off by 6%, 16%, elevenfold, eightfold and 21%. Four more cases have no calculated rate. Nearly all the rates are of silanes and germanes, and none is of Mo, W, Ru, Rh or Ir, nor of an exchange between centres, a silylation, an addition to an oxo or a transfer of O.", "In 47 random cases with a rate, most of them small, a separate search from other random starts gave one over ten times higher in 1 (2%), by 300,000 times, and over ten times lower in 2.", "DFT refines only the potential's lowest saddle for a stage, unless that fails. "], "molecules": {"RhH(CO)3": {"spin": "singlet", "charges_e": ["Rh +0.07"], "dipole_D": 0.82, "symmetry_number": 2}, "SiH2Cl2": {"spin": "singlet", "reacting_bonds": ["Si–H 1.47 Å, order 0.94"], "charges_e": ["Si +0.35"], "dipole_D": 1.23, "symmetry_number": 2}, "RhH2(SiHCl2)(CO)3": {"spin": "singlet", "reacting_bonds": ["Rh–Si 2.32 Å, order 0.87", "Rh–H 1.58 Å, order 0.79"], "charges_e": ["Rh +0.17"], "dipole_D": 4.08, "symmetry_number": 1}}, "the_parted_bond_in_the_product": "Si–H 2.39 Å, order 0.11", "reaction_enthalpy_at_298_K_kJ_mol": {"ωB97M-V": -79.9, "PW6B95-D3(BJ)": -59.0, "PBE0-D3(BJ)": -73.7, "r²SCAN-D4": -78.3, "CCSD(T)": -78.5, "range": "20.9 kJ/mol, 28% of their mean size", "signs": "agree"}, "of_which_zero_point_kJ_mol": 6.1, "reaction_entropy_at_298_K_J_mol_K": -175.7, "ωB97M-V_reaction_free_energy_at_1_bar_kJ_mol": {"100 °C": -13.6, "200 °C": 4.8, "300 °C": 23.2, "400 °C": 41.4}, "paths": [{"whole_spin": "singlet", "tries": 64, "path": "The lowest found. A lower one may exist.", "stages": [{"no_barrier": "On the potential the free reactants can fall together into the product with no barrier. ωB97X-D3(BJ) single points at 23 places on that approach, from +1 to -100 kJ/mol over those molecules in their lowest spins, show none over 4 kJ/mol, though one between two of them wouldn't show, and that functional and basis tend to bind more than ωB97M-V does."}]}], "rates": {"no_saddle": "The methods enter only by the reaction's free energy, so their agreement says nothing of the rate's error.", "°C": [100, 200, 300, 400], "log10_rate_constant_cm3_per_molecule_and_s": {"ωB97M-V": [-9.6, -9.5, -9.5, -9.6], "PW6B95-D3(BJ)": [-9.6, -9.6, -10.1, -10.7], "PBE0-D3(BJ)": [-9.6, -9.5, -9.5, -9.8], "r²SCAN-D4": [-9.6, -9.5, -9.5, -9.6], "CCSD(T)": [-9.6, -9.5, -9.5, -9.6], "range": [0.0, 0.1, 0.6, 1.1]}, "ωB97M-V_log10_chance_per_collision": [0.0, 0.0, 0.0, -0.2], "ωB97M-V_limited_at_300_°C_by": "the reactants' meeting, so this is only a ceiling, and the need to line up can make the real rate far lower"}, "doubts": ["A single product has to lose its energy in collisions, so at a reactor's low pressure the rate can be far lower, or the product may fall apart in another way."], "run_times": ["search over shapes, conformers and spins, with the learned potential OrbMol-v2, 3 runs (5 to 13 atoms): 13 to 72 s each on 4 vCPUs (AMD EPYC, Intel Xeon).", "ωB97X-D3(BJ) relaxations and vibrations, and single points in four functionals, in PySCF, 2 runs (8 to 13 atoms): 948 to 1,799 s each on 16 vCPUs (AMD EPYC, Intel Xeon).", "ωB97X-D3(BJ) relaxations and vibrations, and single points in four functionals, in PySCF (5 atoms): 66 s on 4 vCPUs (AMD EPYC).", "search for a reaction's path, with the learned potential OrbMol-v2 (13 atoms): 246 s on 16 vCPUs (AMD EPYC).", "ωB97X-D3(BJ) single points along a path, in PySCF (13 atoms): 544 s on 16 vCPUs (AMD EPYC).", "CCSD(T) in a triple-zeta basis, and MP2 in that and a quadruple-zeta one, in PySCF (8 atoms): 935 s on 16 vCPUs (AMD EPYC).", "CCSD(T) in a triple-zeta basis, and MP2 in that and a quadruple-zeta one, in PySCF (5 atoms): 63 s on 4 vCPUs (AMD EPYC).", "CCSD(T) in a triple-zeta basis, and MP2 in that and a quadruple-zeta one, in PySCF (13 atoms): 3,301 s on 32 vCPUs (AMD EPYC)."]}